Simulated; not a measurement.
{"material": "P6₃/mmc Hf(10-10) on P2/c MgWO₄(010)", "family": "metals on semiconductors and insulators", "design": {"substrate": "MgWO4", "film": "Hf", "fit": 1}, "method": "One abrupt interface between two stoichiometric slabs in vacuum, at 0 K, with the film strained to the substrate. Indices are on the axes of each space group's standard setting. Each crystal was relaxed beforehand in r²SCAN+rVV10 in VASP. The learned potential PET-MAD ranked its faces and endings, and with D3 chose the arrangement, and but for magnetic metals and some other magnets set the film's thinning and inner displacements and each slab's far face, which DFT holds as they are. r²SCAN+rVV10 in our DFT code (PAW, 480 eV, dipole correction) relaxed up to 6 Å on each side of the interface, and the same atoms of each slab alone, for up to three pairs of endings. The values are those of the pair with the highest work of separation less the cost of its two cuts, which is the potential's less what the bare slabs gain in DFT. Band edges are those of the unstrained bulk crystals in HSE06, plus any spin–orbit shift from r²SCAN in VASP, lined up by the atoms' potentials in each slab's middle, and followed to the interface along any field there.", "check_against_measurements": {"summary": "The barriers were compared with published measurements on 249 pairs, whatever face was measured and with a pair's two barriers related by its measured gap, and were 0.45 eV off for electrons and 0.53 for holes (root mean square), with the largest misses on wide gaps. Their differences between two substrates under one metal beat predicting none, though for electrons only narrowly without the gaps of over 5 eV, but those between two metals on one substrate didn't: they were 0.44 eV off against 0.38, though 70% of those measured at 0.2 eV or more had the right sign. The works were compared with those of 62 pairs, mostly from liquid drops on ceramics or glass and then raised by 28% (the median by which the solid metals' calculated surface energies exceed their liquids' measured surface tensions), and were 0.76 J/m² too high on average, most of all on nitrides, SiC and diamond, and their differences were worse than predicting none (1.04 against 0.54 J/m²). The dipole is unchecked. Where two metals' barriers were calculated to differ by 0.65 eV or more, the measured difference was typically a third of that, so a ranking of metals is the calculation's, and may not hold in real contacts. The 25 electron barriers that were calculated at 0.6 eV or less, with 1.5 eV or more for holes, were 0.5 eV too low on average. About a fifth of the library was added after this comparison: most of its magnets, ordered alloys and semimetals, every crystal of over 24 atoms, and those with Pr, Nd or a noble gas. Eleven electron barriers with those metals, seven of them Cr's, were then 0.77 eV off, or 0.43 without Cr on BN, which was 2.2 eV too low. Three more were stopped unfinished.", "properties": {"electron barrier": {"bar": "missed, with an error in a change of substrate of 0.63 eV, against a bar of 0.40 and 1.31 for predicting no change", "least_change_taken_as_resolved": "0.65 eV"}, "hole barrier": {"bar": "missed, with an error in a change of substrate of 0.80 eV, against a bar of 0.40 and 1.71 for predicting no change", "least_change_taken_as_resolved": "0.8 eV"}}, "failed": {"a barrier's change between two metals on one substrate": "an error of 0.44 eV, against a bar of 0.40 and 0.38 for predicting no change", "work of separation": "an error in a change of 1.04 J/m², against a bar of 0.45 and 0.54 for predicting no change"}}, "known_limit": "Against measurements of liquid metals on crystals with a gap, this method's works of separation did worse than predicting no change. They are those of ideal, clean faces, and can be many times the measured ones, above all on diamond, SiC and nitrides.", "warnings": ["Nothing tests how far the two crystals would react in time, or whether this interface could be grown. Other faces, endings or oxygen contents can give very different values."], "caution": "Some of these results are doubtful; see the notes after them.", "substrate": {"formula": "MgWO4", "space_group": "P2/c", "lattice_lengths_A": [4.658, 5.651, 4.908], "face": "(010)", "cells_in_the_ending": 1, "outer_planes_before_relaxing": "MgO₂, W at 1.1 Å, O₂ at 1.5 Å, O₂ at 2.7 Å", "on_the_relaxed_bare_face": "each element's outermost atom lies at a depth of 0.0 Å for O, 0.5 Å for Mg and 1.1 Å for W", "hse06_gap_eV": 4.81, "r2scan_rvv10_gap_without_spin_orbit_coupling_eV": 3.78, "spin_orbit_coupling_included": true, "bare_ionisation_energy_eV": 7.97, "bare_electron_affinity_eV": 3.15}, "film": {"formula": "Hf", "space_group": "P6_3/mmc", "lattice_lengths_A": [3.183, 3.183, 5.022], "face": "(10-10)", "cells_in_the_ending": 1, "outer_planes_before_relaxing": "Hf, Hf at 0.9 Å, Hf at 2.8 Å", "note": "The lattice lengths are the unstrained crystal's, and the bare levels the strained film's.", "bare_work_function_eV": 3.8}, "fit": "3 cells of Hf(10-10) on 2 of MgWO₄(010), with [0001] along [001], in 45.7 Å² and 126 atoms; the film is strained by −2.0% and −2.7% in the plane and +2.0% along its normal", "values": {"electron_barrier_eV": 0.32, "hole_barrier_eV": 4.49, "work_of_separation_J_per_m2": 2.15, "shortest_distance_across_A": 2.07, "interface_dipole_eV": 0.32}, "standard_errors": {"electron_barrier_eV": 0.2, "hole_barrier_eV": 0.2, "interface_dipole_eV": 0.2}, "definitions": {"electron_barrier_eV": "The substrate's conduction edge less the Fermi level.", "hole_barrier_eV": "The Fermi level less the substrate's valence edge.", "work_of_separation_J_per_m2": "The energy to part the interface into two relaxed slabs, with the film still strained.", "shortest_distance_across_A": "The shortest distance between an atom of the substrate and one of the film.", "interface_dipole_eV": "How far joining raises the film's levels against the substrate's, from where a common vacuum level puts them.", "standard_errors": "Rough allowances for tied endings, a field in a slab, charge in r²SCAN's bands or a semimetal's gap on the k-mesh. They aren't statistical, and leave out the method's own error."}, "search": ["the learned potential PET-MAD, with D3's dispersion, relaxed 32 placings, and has a work of separation of 2.29 J/m² for this one", "MgWO₄ ends, before relaxing and in one cell of its face, in MgO₂, W at 1.1 Å, O₂ at 1.5 Å, O₂ at 2.7 Å", "Hf ends, before relaxing and in one cell of its face, in Hf, Hf at 0.9 Å, Hf at 2.8 Å"], "other_endings": [], "bonding": "shortest distance across 2.07 Å (Hf–O, the film's atom first); contacts within 1.17 times their covalent radii and 0.7 Å of both atoms' shortest: Hf–O 13.1 per nm² at 2.07–2.31 Å, Hf–W 2.2 per nm² at 2.79 Å, Hf–Mg 4.4 per nm² at 3.49 Å", "structure": {"cell_A": [[0.038, 4.908, 0.0], [-9.316, 0.0, 0.0], [0.0, 0.0, 50.4]], "symbols": "O O Mg W O O O O W Mg O O O O Mg W O O O O W Mg O O O O Mg W O O O O W Mg O O O O Mg W O O O O W Mg O O O O Mg W O O O O W Mg O O O O Mg W O O O O W Mg O O O O Mg W O O O O W Mg O O O O Mg W O O O O W Mg O O Hf Hf Hf Hf Hf Hf Hf Hf Hf Hf Hf Hf Hf Hf Hf Hf Hf Hf Hf Hf Hf Hf Hf Hf Hf Hf Hf Hf Hf Hf", "substrate_atoms": 96, "positions_from_the_learned_potential_A": [[-3.42, 4.58, 7.51], [-1.19, 2.8, 7.52], [-4.66, 1.23, 8.06], [-2.31, 3.69, 8.57], [-3.35, 2.19, 9.1], [-1.3, 0.27, 9.09], [-1.29, 2.74, 10.28], [-3.32, 4.63, 10.27], [-2.32, 1.23, 10.74], [0.03, 3.68, 11.54], [-1.13, 0.48, 11.85], [-3.51, 1.98, 11.85], [-3.5, 4.43, 13.21], [-1.1, 2.94, 13.21], [-4.65, 1.23, 13.48], [-2.3, 3.68, 14.32], [-3.33, 2.14, 14.74], [-1.31, 0.32, 14.74], [-1.29, 2.77, 15.95], [-3.31, 4.59, 15.95], [-2.32, 1.23, 16.38], [0.03, 3.68, 17.21], [-1.12, 0.48, 17.49], [-3.52, 1.97, 17.49], [-3.5, 4.43, 18.86], [-1.1, 2.94, 18.86], [-4.65, 1.23, 19.13], [-2.3, 3.68, 19.97], [-3.33, 2.14, 20.39], [-1.31, 0.32, 20.39], [-1.29, 2.77, 21.6], [-3.31, 4.59, 21.6], [-2.32, 1.23, 22.03], [0.03, 3.68, 22.86], [-1.12, 0.48, 23.14], [-3.52, 1.97, 23.14], [-3.48, 4.43, 24.61], [-1.12, 2.94, 24.61], [-4.58, 1.25, 24.74], [-2.3, 3.68, 25.73], [-3.35, 2.16, 26.19], [-1.29, 0.3, 26.2], [-1.31, 2.78, 27.42], [-3.29, 4.59, 27.42], [-2.32, 1.23, 27.78], [-9.23, 3.71, 28.46], [-0.95, 0.46, 29.13], [-3.69, 2.0, 29.12], [-8.08, 4.58, 7.51], [-5.85, 2.8, 7.52], [0.0, 1.23, 8.06], [-6.97, 3.69, 8.57], [-8.0, 2.19, 9.1], [-5.96, 0.27, 9.09], [-5.94, 2.74, 10.28], [-7.98, 4.63, 10.27], [-6.98, 1.23, 10.74], [-4.63, 3.68, 11.54], [-5.79, 0.48, 11.85], [-8.17, 1.98, 11.85], [-8.16, 4.43, 13.21], [-5.76, 2.94, 13.21], [0.01, 1.23, 13.48], [-6.96, 3.68, 14.32], [-7.98, 2.14, 14.74], [-5.97, 0.32, 14.74], [-5.95, 2.77, 15.95], [-7.97, 4.59, 15.95], [-6.98, 1.23, 16.38], [-4.63, 3.68, 17.21], [-5.78, 0.48, 17.49], [-8.17, 1.97, 17.49], [-8.16, 4.43, 18.86], [-5.76, 2.94, 18.86], [0.01, 1.23, 19.13], [-6.96, 3.68, 19.97], [-7.98, 2.14, 20.39], [-5.97, 0.32, 20.39], [-5.95, 2.77, 21.6], [-7.97, 4.59, 21.6], [-6.98, 1.23, 22.03], [-4.63, 3.68, 22.86], [-5.78, 0.48, 23.14], [-8.17, 1.97, 23.14], [-8.17, 4.44, 24.47], [-5.75, 2.92, 24.48], [-0.05, 1.21, 24.74], [-6.96, 3.68, 25.53], [-8.0, 2.13, 25.96], [-5.95, 0.33, 25.96], [-5.95, 2.81, 27.18], [-7.97, 4.56, 27.17], [-6.98, 1.23, 27.43], [-4.69, 3.67, 28.47], [-5.86, 0.46, 28.7], [-8.11, 1.99, 28.69], [-3.85, 3.69, 42.89], [-2.32, 1.24, 41.89], [-2.3, 3.69, 40.15], [-0.76, 1.23, 39.08], [-3.84, 3.69, 37.32], [-2.31, 1.23, 36.29], [-2.29, 3.69, 34.54], [-0.77, 1.18, 33.4], [-3.85, 3.8, 31.81], [-2.31, 1.25, 30.55], [-6.96, 3.69, 42.89], [-5.42, 1.24, 41.89], [-5.4, 3.69, 40.15], [-3.86, 1.23, 39.08], [-6.95, 3.69, 37.32], [-5.41, 1.23, 36.29], [-5.41, 3.7, 34.52], [-3.86, 1.29, 33.41], [-6.95, 3.69, 31.7], [-5.31, 1.2, 30.54], [-0.75, 3.69, 42.89], [-8.53, 1.24, 41.89], [-8.51, 3.69, 40.15], [-6.97, 1.23, 39.08], [-0.74, 3.69, 37.32], [-8.52, 1.23, 36.29], [-8.49, 3.67, 34.51], [-6.97, 1.24, 33.35], [-0.74, 3.6, 31.79], [-8.63, 1.28, 30.54]], "relaxed_positions_A": [[-3.42, 4.58, 7.51], [-1.19, 2.8, 7.52], [-4.66, 1.23, 8.06], [-2.31, 3.69, 8.57], [-3.35, 2.19, 9.1], [-1.3, 0.27, 9.09], [-1.29, 2.74, 10.28], [-3.32, 4.63, 10.27], [-2.32, 1.23, 10.74], [0.03, 3.68, 11.54], [-1.13, 0.48, 11.85], [-3.51, 1.98, 11.85], [-3.5, 4.43, 13.21], [-1.1, 2.94, 13.21], [-4.65, 1.23, 13.48], [-2.3, 3.68, 14.32], [-3.33, 2.14, 14.74], [-1.31, 0.32, 14.74], [-1.29, 2.77, 15.95], [-3.31, 4.59, 15.95], [-2.32, 1.23, 16.38], [0.03, 3.68, 17.21], [-1.12, 0.48, 17.49], [-3.52, 1.97, 17.49], [-3.5, 4.43, 18.86], [-1.1, 2.94, 18.86], [-4.65, 1.23, 19.13], [-2.3, 3.68, 19.97], [-3.33, 2.14, 20.39], [-1.31, 0.32, 20.39], [-1.29, 2.77, 21.6], [-3.31, 4.59, 21.6], [-2.32, 1.23, 22.03], [0.03, 3.68, 22.86], [-1.12, 0.48, 23.14], [-3.52, 1.97, 23.14], [-3.48, 4.43, 24.58], [-1.12, 2.93, 24.58], [-4.59, 1.25, 24.79], [-2.3, 3.68, 25.71], [-3.35, 2.17, 26.17], [-1.29, 0.29, 26.17], [-1.31, 2.78, 27.4], [-3.29, 4.58, 27.4], [-2.32, 1.23, 27.77], [-9.25, 3.71, 28.48], [-0.94, 0.53, 29.08], [-3.7, 1.93, 29.08], [-8.08, 4.58, 7.51], [-5.85, 2.8, 7.52], [0.0, 1.23, 8.06], [-6.97, 3.69, 8.57], [-8.0, 2.19, 9.1], [-5.96, 0.27, 9.09], [-5.94, 2.74, 10.28], [-7.98, 4.63, 10.27], [-6.98, 1.23, 10.74], [-4.63, 3.68, 11.54], [-5.79, 0.48, 11.85], [-8.17, 1.98, 11.85], [-8.16, 4.43, 13.21], [-5.76, 2.94, 13.21], [0.01, 1.23, 13.48], [-6.96, 3.68, 14.32], [-7.98, 2.14, 14.74], [-5.97, 0.32, 14.74], [-5.95, 2.77, 15.95], [-7.97, 4.59, 15.95], [-6.98, 1.23, 16.38], [-4.63, 3.68, 17.21], [-5.78, 0.48, 17.49], [-8.17, 1.97, 17.49], [-8.16, 4.43, 18.86], [-5.76, 2.94, 18.86], [0.01, 1.23, 19.13], [-6.96, 3.68, 19.97], [-7.98, 2.14, 20.39], [-5.97, 0.32, 20.39], [-5.95, 2.77, 21.6], [-7.97, 4.59, 21.6], [-6.98, 1.23, 22.03], [-4.63, 3.68, 22.86], [-5.78, 0.48, 23.14], [-8.17, 1.97, 23.14], [-8.16, 4.44, 24.48], [-5.75, 2.92, 24.48], [-0.05, 1.21, 24.79], [-6.96, 3.68, 25.56], [-8.0, 2.14, 25.98], [-5.95, 0.31, 25.98], [-5.94, 2.8, 27.2], [-7.97, 4.57, 27.2], [-6.98, 1.23, 27.49], [-4.66, 3.66, 28.48], [-5.85, 0.47, 28.74], [-8.11, 1.99, 28.74], [-3.86, 3.69, 42.9], [-2.32, 1.23, 41.9], [-2.3, 3.69, 40.16], [-0.77, 1.23, 39.09], [-3.85, 3.68, 37.33], [-2.32, 1.23, 36.3], [-2.3, 3.68, 34.55], [-0.78, 1.19, 33.44], [-3.84, 3.75, 31.86], [-2.32, 1.23, 30.57], [-6.97, 3.69, 42.9], [-5.43, 1.23, 41.9], [-5.41, 3.69, 40.16], [-3.87, 1.23, 39.09], [-6.96, 3.68, 37.33], [-5.42, 1.23, 36.3], [-5.42, 3.69, 34.52], [-3.85, 1.27, 33.44], [-6.96, 3.68, 31.77], [-5.31, 1.24, 30.58], [-0.76, 3.69, 42.9], [-8.53, 1.23, 41.9], [-8.51, 3.69, 40.16], [-6.98, 1.23, 39.09], [-0.75, 3.68, 37.33], [-8.53, 1.23, 36.3], [-8.49, 3.68, 34.52], [-6.97, 1.23, 33.36], [-0.76, 3.62, 31.86], [-8.64, 1.22, 30.59]], "largest_force_eV_per_A": 0.064}, "notes_on_the_results": {"warnings": ["The Fermi level has reached r²SCAN's own conduction band, whose carriers hold it back, so the barriers are less sure. The edges are read just behind the relaxed atoms."]}, "run_times": ["structure search with the learned potential PET-MAD and D3 (126 atoms): 263 s on 16 vCPUs (AMD EPYC).", "r²SCAN+rVV10 potentials and edges of a bulk crystal in our DFT code (12 atoms): 5 s on 16 vCPUs (AMD EPYC).", "HSE06 band edges of a bulk crystal in our DFT code (12 atoms): 13 s on 16 vCPUs (AMD EPYC).", "r²SCAN+rVV10 relaxation of a slab in our DFT code, 3 runs (30 to 126 atoms): 52 to 397 s each on 16 vCPUs (AMD EPYC).", "r²SCAN+rVV10 single point of a slab in our DFT code, 3 runs (30 to 126 atoms): 59 to 701 s each on 16 vCPUs (AMD EPYC, Intel Xeon)."]}